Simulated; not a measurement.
{"property": "nucleation of a metal on a surface: a small cluster, flat against heaped", "metal": "Sn", "atoms": 2, "substrate": "Cu(100)", "series": ["Sn clusters on Cu(100), by the number of atoms", "Clusters of 2 atoms on Cu(100), by the metal", "Clusters of 2 Sn atoms, by the substrate"], "slab": "The slab was cut from the bulk crystal, and its lowest 32 atoms are held. Its cell has 80 atoms.", "method": "Plane-wave PAW DFT, with a dipole correction, a 3×3 k-mesh and 0.15 eV of Gaussian smearing, from which the energies are extrapolated to none. r²SCAN+rVV10 (cutoff 450 eV) chose the structures. RPBE (420 eV) and PBEsol (420 eV) relaxed those again wherever they give a value, with no wider search. Each of these has its own lattice constant. In the DFT code each final energy had a search for lower electronic states with collinear spins, which doesn't try every magnetic order. There is no spin–orbit, zero-point or thermal term, and no vibrations were calculated. The free atom is in each method's lowest state, which needn't be the real atom's.", "search": "The learned potentials PET-MAD-S v1.6.0 and PET-OMat-S v1.0.0 (with D3) relaxed 200 random, grown and altered starts, and any that split or came within 4.3 Å of its periodic image was dropped. r²SCAN+rVV10 at 450 eV on a 2×2 k-mesh shifted off Γ began to relax 4 of their low structures, and went on with 3, of which 1 had the full settings. A potential also chose some of the relaxations' steps, but every structure here ends on DFT's own forces (at most 0.06 eV/Å, or 0.08 in the other relaxed methods).", "definitions": "A cluster is heaped if an atom sits on top of others, or stands over 1.2 Å above one and clearly further from the slab, so an upright one counts. Any other is called flat, and can be tilted, puckered or even three-dimensional. Either may be a saddle. One under which a bond of the slab has parted counts apart, as reacted. Reactions, alloying and defects weren't searched for. But for their difference, the energies are of the lower of flat and heaped, and a positive binding is a gain.", "known_errors": "This method missed our own marks against measurements. In r²SCAN+rVV10, dimers' binding on metals had a median error of 47% (0.09 eV; always guessing the measured median gives 34%), too strong in 6 of 14, with the right sign in 10 of 11 changes over 0.1 eV. Lone atoms' binding, nearly all on metals, had a median error of 26% (0.53 eV; always guessing the measured median gives 15%), too strong in 21 of 26, with the right sign in 48 of 62 changes over 0.1 eV. Whether the flat cluster of six is the lower gave the observed wetting in 50 of 59 pairs, and wrongly said 'wets' in 9 and 'does not wet' in 0, while guessing that metals alone are wetted gets 50. No nitride, silica or passivated face was among these. A search of twice the effort from another seed, on 25 random pairs of this sort, ended over 0.1 eV lower for 8 of 129 structures and as much higher for 1 (by at most 1.2 eV, or 11% of that one's binding against free atoms). It found 6 forms that the first hadn't, and missed 3. With a denser mesh (and a metal one layer thicker) or a wider sheet, the binding per atom of 12 clusters of four against free atoms moved by at most 0.09 eV (2%). Heaped less flat moved by at most 0.11 eV (10% of its mean size), but for one case whose new search missed the lowest heap, by 2.0 eV.", "doubts": ["Some of these results are doubtful; see the notes after them."], "energies_eV": {"binding per atom, against lone adatoms": {"r²SCAN+rVV10": 0.07, "RPBE": 0.07, "PBEsol": 0.07}, "binding of the last atom, against a lone adatom": {"r²SCAN+rVV10": 0.13, "RPBE": 0.13, "PBEsol": 0.14}, "binding per atom, against free atoms": {"r²SCAN+rVV10": 4.09, "RPBE": 3.23, "PBEsol": 4.2}}, "agreement_on_the_sign": {"binding per atom, against lone adatoms": "all 3 methods agree"}, "forms_not_found": {"heaped": "The potentials' search gave no heaped structure, so DFT tried none."}, "structures_in_r²SCAN+rVV10": {"surface_cell_ang": [[10.07, 0.0], [0.0, 10.07]], "flat": {"shape": "a line", "raised_atoms": 0, "distances_between_neighbours_ang": [2.93], "each_atom's_nearest_in_the_slab_ang": ["Cu 2.58, Cu 2.58, Cu 2.74, Cu 2.74", "Cu 2.58, Cu 2.58, Cu 2.74, Cu 2.74"], "heights_over_the_clean_slab's_highest_atom_but_H_ang": [1.97, 1.97], "largest_move_of_a_slab_atom_but_H_ang": 0.1, "bader_charge_e": 0.4, "atoms'_Hirshfeld_moments_muB": [0.0, 0.0], "moment_of_the_cell_muB": 0.0, "work_function_eV": 4.61, "binding_within_the_cluster_lifted_off_and_frozen_eV": 2.45, "binding_of_that_frozen_cluster_to_the_slab_eV": 5.73, "distance_to_its_periodic_image_ang": 7.1, "atoms_from_its_middle_ang": ["Sn 0.00 -1.47 0.00", "Sn 0.00 1.47 0.00"], "nearest_slab_atoms_ang": ["Cu 1.30 -2.56 -1.95", "Cu -1.30 -2.56 -1.95", "Cu 1.30 2.56 -1.95", "Cu -1.30 2.56 -1.95", "Cu 1.32 0.00 -1.90", "Cu -1.32 0.00 -1.90"]}}, "lone_adatom": {"binding_against_the_free_atom_eV": {"r²SCAN+rVV10": 4.02, "RPBE": 3.16, "PBEsol": 4.13}, "in_r²SCAN+rVV10": {"each_atom's_nearest_in_the_slab_ang": ["Cu 2.59, Cu 2.59, Cu 2.59, Cu 2.59"], "heights_over_the_clean_slab's_highest_atom_but_H_ang": [1.86], "largest_move_of_a_slab_atom_but_H_ang": 0.06, "bader_charge_e": 0.27, "atoms'_Hirshfeld_moments_muB": [0.0], "moment_of_the_cell_muB": 0.0, "work_function_eV": 4.57}}, "free_atom's_unpaired_electrons": {"r²SCAN+rVV10": 2.0, "RPBE": 2.0, "PBEsol": 2.0}, "clean_slab_in_r²SCAN+rVV10": {"work_function_eV": 4.6}, "notes_on_the_results": {"doubts": ["The program questioned the state or energy of the free atom in PBEsol (fractionally_occupied_shell)."]}, "run_times": ["search for a cluster's structures on the learned potential PET-MAD-S v1.6.0, 2 runs (81 to 82 atoms): 185 to 272 s each on 8 vCPUs (AMD EPYC).", "search for a cluster's structures on the learned potential PET-OMat-S v1.0.0, 2 runs (81 to 82 atoms): 58 to 287 s each on 8 vCPUs (AMD EPYC, Intel Xeon).", "r²SCAN+rVV10 points of a first look at a cluster (first steps chosen on PET-MAD-S v1.6.0, corrected to them), in the DFT code, 3 runs (81 to 82 atoms): 120 to 211 s each on 8 vCPUs (AMD EPYC 9755, Intel Xeon).", "r²SCAN+rVV10 points of a first look at a cluster (first steps chosen on PET-OMat-S v1.0.0, corrected to them), in the DFT code, 3 runs (81 to 82 atoms): 81 to 285 s each on 8 vCPUs (AMD EPYC, Intel Xeon).", "r²SCAN+rVV10 points that relax a cluster, with the search for lower states (first steps chosen on PET-MAD-S v1.6.0, corrected to them), in the DFT code, 2 runs (81 to 82 atoms): 832 to 1,643 s each on 16 vCPUs (Intel Xeon, Intel Xeon 6975P-C).", "RPBE points that relax a cluster, with the search for lower states (first steps chosen on PET-MAD-S v1.6.0, corrected to them), in the DFT code, 2 runs (81 to 82 atoms): 305 to 495 s each on 16 vCPUs (AMD EPYC, Intel Xeon 6975P-C).", "PBEsol points that relax a cluster, with the search for lower states (first steps chosen on PET-MAD-S v1.6.0, corrected to them), in the DFT code, 2 runs (81 to 82 atoms): 267 to 472 s each on 16 vCPUs (AMD EPYC 9755, Intel Xeon).", "r²SCAN+rVV10 single points of a cluster lifted off its slab, with the search for lower states, in the DFT code (2 atoms): 35 s on 8 vCPUs (AMD EPYC).", "r²SCAN+rVV10 relaxation of a bulk metal in the DFT code (1 atoms): 8 s on 8 vCPUs (AMD EPYC).", "r²SCAN+rVV10 relaxation of a clean slab (80 atoms): 418 s on 16 vCPUs (AMD EPYC).", "test of whether clusters break a slab's bonds, on the learned potential PET-MAD-S v1.6.0 (84 atoms): 197 s on 4 vCPUs (Intel Xeon).", "test of whether clusters break a slab's bonds, on the learned potential PET-OMat-S v1.0.0 (84 atoms): 103 s on 4 vCPUs (Intel Xeon).", "RPBE relaxation of a bulk metal in the DFT code (1 atoms): 6 s on 8 vCPUs (AMD EPYC).", "RPBE relaxation of a clean slab, 2 runs (80 atoms): 22 to 231 s each on 16 vCPUs (AMD EPYC).", "PBEsol relaxation of a bulk metal in the DFT code (1 atoms): 7 s on 8 vCPUs (AMD EPYC).", "PBEsol relaxation of a clean slab, 2 runs (80 atoms): 21 to 212 s each on 16 vCPUs (AMD EPYC).", "r²SCAN+rVV10 single point of a clean slab, with the search for lower states, in the DFT code (80 atoms): 384 s on 16 vCPUs (AMD EPYC).", "r²SCAN+rVV10 states of a free atom in the DFT code (1 atoms): 148 s on 8 vCPUs (AMD EPYC).", "RPBE single point of a clean slab, with the search for lower states, in the DFT code (80 atoms): 235 s on 16 vCPUs (AMD EPYC).", "RPBE states of a free atom in the DFT code (1 atoms): 39 s on 8 vCPUs (AMD EPYC).", "PBEsol single point of a clean slab, with the search for lower states, in the DFT code (80 atoms): 212 s on 16 vCPUs (AMD EPYC).", "PBEsol states of a free atom in the DFT code (1 atoms): 70 s on 8 vCPUs (AMD EPYC)."]}